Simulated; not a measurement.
{"formula": "Cu3VSeS3", "space_group": "R3m", "property": "orbital make-up of the electronic states", "method": {"name": "r²SCAN, with Löwdin's projections of the states", "program": "our DFT code", "known_error": "In our tests on 61 crystals, our DFT code and VASP agreed within 0.05 eV on a centre and 1 point on a share nine times in ten, but another choice of orbitals often changes a share by 10 to 60% of itself, and typically moves a centre by 0.1 eV, or by 0.3 for an early metal's d and 0.7 for a metal's p."}, "notes": ["Our DFT code projects the states on free atoms' orbitals, made orthogonal by Löwdin's method, and our own script averages over energy, so counts and shares are approximate.", "A shell's centre is the mean energy of the middle 80% of its filled states, over all its element's atoms, and its marks are the means around their 10% and 90% points. Its count includes its share of the bonds, so a formally empty shell has one too.", "Energies are from the valence-band top, and states are counted down to −12 eV, or −17 for V 3d, Se 4p and S 3p. A shell may have gaps between its marks, so its centre is a mean and needn't be a level. Weight in a distant band can pull a mark far out, and the centre too.", "The shares of the highest filled and the lowest empty state are means over any states that are degenerate with them. Those within 0.3 eV can differ, since a flatter band nearby can outweigh that state.", "The rest of the states lies in shells that aren't named, such as most elements' outer s, or in no orbital, as between the atoms. Most metals' empty p shells aren't projected on, so their neighbours' counts and shares take in part of that weight.", "These states are calculated without spin–orbit coupling, which would split Se 4p.", "The remaining notes are on the crystal's structure and ground state.", "r²SCAN puts Cu's and Ag's filled d levels too high, so such a compound's gap is typically 0.6 to 1.1 eV too narrow, and can close."], "structure": {"cell": {"a": 7.747, "c": 9.223}, "sites": [["Cu", "9b", 0.1639, 0.8361, 0], ["V", "3a", 0, 0, 0.169], ["Se", "3a", 0, 0, 0.4227], ["S", "9b", 0.1788, 0.8212, 0.7544]], "relaxed_in": "r²SCAN", "starting_structure": "a guess, made by putting other elements into another crystal's structure, and relaxing or resizing it with learned potentials"}, "values": {"filled_shells": {"Cu 3d": {"electrons_per_atom": 9.6, "centre_eV": -2.54, "lower_mark_eV": -4.4, "upper_mark_eV": -1.2}, "V 3d": {"electrons_per_atom": 3.9, "centre_eV": -2.96, "lower_mark_eV": -6.8, "upper_mark_eV": -1.1}, "Se 4p": {"electrons_per_atom": 4.6, "centre_eV": -3.31, "lower_mark_eV": -5.2, "upper_mark_eV": -0.8}, "S 3p": {"electrons_per_atom": 4.7, "centre_eV": -3.93, "lower_mark_eV": -5.7, "upper_mark_eV": -1.0}}, "shares_within_0.3_eV_of_the_valence_band_top_percent": {"Cu 3d": 40, "S 3p": 40, "Se 4p": 17, "V 3d": 1, "the rest": 3}, "shares_within_0.3_eV_of_the_conduction_band_bottom_percent": {"V 3d": 66, "S 3p": 14, "Cu 3d": 10, "Se 4p": 5, "the rest": 5}, "shares_of_the_highest_filled_state_percent": {"Cu 3d": 39, "S 3p": 35, "Se 4p": 25, "the rest": 2}, "shares_of_the_lowest_empty_state_percent": {"V 3d": 61, "S 3p": 15, "Cu 3d": 11, "Se 4p": 6, "the rest": 9}}, "ground_state": {"method": "r²SCAN", "program": "our DFT code", "energy_above_hull_meV_per_atom": 0, "magnetic_order": "none"}, "run_times": {"this_property": ["Our DFT code, r²SCAN single point with density of states (8 atoms, 5×5×5 k-mesh, 10×10×10 k-mesh for the density of states): 15 s on 16 vCPUs (AMD EPYC)."]}}